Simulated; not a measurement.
{"formula": "RbAuBr6", "space_group": "P-1", "property": "effective masses", "method": {"name": "r²SCAN+rVV10 without spin–orbit coupling or phonons, as the bare bands' conductivity masses, averaged over each edge's carriers at 300 K", "program": "The DFT code and BoltzTraP2 26.3.1", "known_error": "We have no test on the edges of a gap that may lie between d levels, whose masses depend strongly on the functional."}, "notes": ["A carrier's mass is the harmonic mean over directions.", "The distance to the next band is the least at one k-point, among the states within 0.1 eV of the edge.", "Spin–orbit coupling on its heavy atoms can change the masses markedly.", "Coordinates of k are in the reciprocal axes of the conventional cell.", "The remaining notes are on the crystal's structure and ground state.", "In our tests on compounds of Rh, Ir, Pd, Pt or Au with oxygen or a halogen, the gap in r²SCAN+rVV10 was typically 30 to 50% narrower than HSE06's, which may itself be too wide."], "caution": "Some of these results are doubtful; see the notes after them.", "values": {"electron_mass_mₑ": 1.1, "electron_masses_by_direction_mₑ": {"at 20° from [01−1]": 0.75, "at 10° from [1−1−1]": 0.78, "at 28° from [111]": 15}, "electron_density_of_states_mass_mₑ": 2.4, "effective_density_of_conduction_states_at_300_K_per_cm3": 9.4e+19, "conduction_bottom_at": "near k = (−0.1, 0.48, 0.35)", "distance_to_the_next_conduction_band_eV": 0.91, "hole_mass_mₑ": 2.1, "hole_masses_by_direction_mₑ": {"at 17° from b": 1.5, "at 21° from the normal to the bc plane": 1.8, "at 21° from c": 4.2}, "hole_density_of_states_mass_mₑ": 2.0, "effective_density_of_valence_states_at_300_K_per_cm3": 7.2e+19, "valence_top_at": "zone-boundary point k = (0.5, 0, −0.5)", "distance_to_the_next_valence_band_eV": 0.06}, "structure": {"cell": {"a": 5.228, "b": 7.036, "c": 7.678, "alpha": 99.34, "beta": 94.42, "gamma": 107.73}, "sites": [["Rb", "1a", 0, 0, 0], ["Au", "1f", 0.5, 0, 0.5], ["Br", "2i", 0.2057, 0.5699, 0.1041], ["Br", "2i", 0.2793, 0.2366, 0.6384], ["Br", "2i", 0.3891, 0.7965, 0.7301]], "relaxed_in": "r²SCAN+rVV10", "starting_structure": "a guess, made by putting other elements into another crystal's structure, and relaxing or resizing it with learned potentials"}, "ground_state": {"method": "r²SCAN+rVV10", "program": "dft", "energy_above_hull_meV_per_atom": 7, "magnetic_order": "none"}, "notes_on_the_results": {"notes": ["HSE06 puts the conduction bottom at zone-boundary point k = (0, 0.5, −0.5), so the electrons' masses may differ from these."]}, "run_times": {"this_property": ["r²SCAN+rVV10 single point with band energies, 5 runs (8 atoms, 45 k-points): from 5 s (bands at 122 k-points) to 10 s (bands at 306 k-points) on 16 vCPUs (AMD EPYC), summing to 39 s.", "r²SCAN+rVV10 single point with band energies (8 atoms, 45 k-points, bands at 1 k-point): 15 s on 4 vCPUs (AMD EPYC).", "BoltzTraP2, band interpolation and Boltzmann transport (8 atoms, 5 bands, 655 irreducible k-points): 10 s on 4 vCPUs (Intel Xeon).", "Together these used 12 vCPU-minutes."]}}